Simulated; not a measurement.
{"subject": "Segregation of B to the Σ13 (431)[-111] symmetric tilt boundary of W (bcc)", "series": ["Guests at the Σ13 (431)[-111] symmetric tilt boundary of W (bcc), in which the guest changes", "B at the grain boundaries of W (bcc), in which the boundary changes", "B at the Σ13 (431)[-111] symmetric tilt boundary of bcc metals, in which the host changes"], "method": "Plane-wave PAW r²SCAN, at a cutoff of 330 eV, with no spin–orbit coupling, zero-point energy or entropy. The periodic cell has 160 sites and one guest for every 1.02 nm² of the boundary, 10.4 Å from its images. Its size is fixed, and its second boundary, whose atoms are held, is 12.7 Å away. The learned potential PET-MAD proposed forms at the boundary from 60 starts. r²SCAN relaxed 5 of those forms, mostly the likeliest to be lowest. The perfect crystal, in a cell of 128 sites, was searched likewise. The starts had the guest both on sites and in holes, and an atom that it replaces goes to the perfect crystal. A guest beside a vacancy wasn't tried, and a large one may lie lower there. Relaxations ran to 0.015 eV/Å, looser than the program's default, on 4 k-points with a Gaussian smearing of 0.25 eV. Each energy is a single point on 24 k-points, at a smearing of 0.15 eV, with a search for lower electronic states, extrapolated to no smearing. In those the program solves a few k-points and interpolates to the rest, which isn't its default, and the search's trials take a coarser mesh. The other cells' meshes are about as dense. The other methods are such single points on r²SCAN's lowest structures, scaled to their own volume of W: PBEsol (330 eV, lengths × 0.9952) and RPBE (330 eV, lengths × 1.0091). Neighbours are an element's atoms up to 1.25 times as far as its nearest. A segregation energy is a form's energy less that of the guest's lowest form in the perfect crystal, so a negative one means that the boundary binds it. Whether the guest would dissolve or precipitate isn't tested.", "known_errors": "In our tests on 14 cases in metals, twice the area moved the lowest segregation energy by 0.04 eV on average (6% of the mean size, and at most 0.20 eV), and the change in the work of separation by 0.05 eV on average (5% of the mean size, and at most 0.39 eV). Harder searches on other potentials found a form over 0.05 eV lower, in the bulk or at the boundary, in none of 40 random cases, and on the faces in 1 of 40.", "lab_check": "This sort missed its lab check, of segregation energies in metals. Differences between guests' enthalpies in one metal were off by 0.43 eV, or 139% of their measured size. The median of three of our higher-energy boundaries stood for a polycrystal. Ours is the lowest site's energy at 0 K, while a measurement is made hot, and averages over many sites.", "clean_boundary": {"method": "r²SCAN", "crystal": "bcc", "sigma": 13, "disorientation_deg": 27.8, "energy_J_m2": 2.544, "excess_volume_A": 0.31, "work_of_separation_J_m2": 5.02, "roomiest_hole_radius_A": 2.1, "roomiest_hole_radius_in_the_bulk_A": 1.77, "repeat_in_coincidence_cells": 1, "found_by": "A search of 2,739 trials on interatomic potentials, ranked by the learned PET-MAD, varied the grains' slide, the boundary's number of atoms and its repeat, at the crystal's composition. r²SCAN relaxed the lowest candidates, and this is the lowest of those that ended soundly, or the simplest that ties with it."}, "in_the_perfect_crystal": [{"form": "interstitial", "r²SCAN": {"nearest_site_of_the_clean_cell_A": 1.58, "guest_to_neighbours_A": {"W": [1.97, 1.97, 2.21, 2.21, 2.21, 2.21]}, "guest_Voronoi_volume_A3": 9.6, "largest_move_of_the_host_A": 0.38, "guest_Bader_charge_e": -1.28}}, {"form": "in place of W", "r²SCAN": {"site_without_the_guest": {"neighbours": "14 W at a mean 2.92 Å", "Voronoi_volume_A3": 15.9}, "guest_off_that_site_A": 0.76, "guest_to_neighbours_A": {"W": [2.35, 2.35, 2.36, 2.36, 2.44]}, "guest_Voronoi_volume_A3": 14.9, "largest_move_of_the_host_A": 0.03, "guest_Bader_charge_e": -0.77, "above_the_lowest_eV": 0.6}}], "at_the_boundary": [{"form": "interstitial, 0.6 Å from the plane", "such_places_per_nm2": 7.81, "r²SCAN": {"nearest_site_of_the_clean_cell_A": 2.03, "guest_to_neighbours_A": {"W": [2.2, 2.23, 2.27, 2.34, 2.34, 2.44, 2.46]}, "guest_Voronoi_volume_A3": 11.8, "largest_move_of_the_host_A": 0.2, "guest_Bader_charge_e": -1.07, "segregation_energy_eV": -3.31}}, {"form": "interstitial, 1.3 Å from the plane", "such_places_per_nm2": 7.81, "r²SCAN": {"nearest_site_of_the_clean_cell_A": 1.44, "guest_to_neighbours_A": {"W": [2.12, 2.15, 2.2, 2.22, 2.23, 2.25]}, "guest_Voronoi_volume_A3": 11.0, "largest_move_of_the_host_A": 0.86, "guest_Bader_charge_e": -1.21, "segregation_energy_eV": -2.64}}, {"form": "interstitial, 1.8 Å from the plane", "such_places_per_nm2": 7.81, "r²SCAN": {"nearest_site_of_the_clean_cell_A": 1.27, "guest_to_neighbours_A": {"W": [2.1, 2.15, 2.21, 2.23, 2.26, 2.27]}, "guest_Voronoi_volume_A3": 11.3, "largest_move_of_the_host_A": 0.99, "guest_Bader_charge_e": -1.2, "segregation_energy_eV": -2.21}}, {"form": "interstitial, 2.0 Å from the plane", "such_places_per_nm2": 7.81, "r²SCAN": {"nearest_site_of_the_clean_cell_A": 1.39, "guest_to_neighbours_A": {"W": [2.07, 2.09, 2.23, 2.26, 2.26, 2.27]}, "guest_Voronoi_volume_A3": 10.9, "largest_move_of_the_host_A": 0.78, "guest_Bader_charge_e": -1.18, "segregation_energy_eV": -2.08}}, {"form": "in place of W, 0.6 Å from the plane", "such_places_per_nm2": 7.81, "r²SCAN": {"site_without_the_guest": {"neighbours": "11 W at a mean 2.84 Å", "Voronoi_volume_A3": 16.1}, "guest_off_that_site_A": 0.46, "guest_to_neighbours_A": {"W": [2.3, 2.36, 2.46, 2.57, 2.61, 2.67, 2.77]}, "guest_Voronoi_volume_A3": 14.1, "largest_move_of_the_host_A": 0.36, "guest_Bader_charge_e": -0.92, "segregation_energy_eV": -1.53}}], "lowest_form": {"segregation_energy_eV": {"r²SCAN": -3.31, "PBEsol": -3.23, "RPBE": -2.99}, "agreement": "The methods agree on the sign. In r²SCAN, PBEsol and RPBE the boundary binds the guest. They span 0.32 eV, or 10% of the largest."}, "cohesion": {"method": "The cell is parted at the weakest cut that was found for the clean boundary (others may be as weak) by 13 Å of vacuum, with a dipole correction, and relaxed. The change in the work of separation is the guest's energy on the faces less that in its lowest form at the boundary (Rice and Wang's measure), so a positive one strengthens it and a negative one embrittles it. This is ideal brittle parting, with no plasticity, and it matters only as far as the guest gathers there. r²SCAN relaxed 3 of the potential's forms on the faces.", "lab_check": "This sort passed its lab check, of the sign of a guest's effect on cohesion in metals. Most of those measurements are loose, and the size of the change is unchecked.", "with_the_guest_in_its_lowest_form_on_or_just_under_either_face": {"form": "in place of W, 0.5 Å beneath the outermost plane of a face, though open to the vacuum", "r²SCAN": {"site_without_the_guest": {"neighbours": "8 W at a mean 2.82 Å"}, "guest_off_that_site_A": 0.76, "guest_to_neighbours_A": {"W": [2.23, 2.3, 2.3, 2.31, 2.37]}, "largest_move_of_the_host_A": 0.08, "guest_Bader_charge_e": -0.97, "change_in_work_function_eV": -0.04, "segregation_energy_eV": -2.74}, "change_in_work_of_separation_eV_per_guest": {"r²SCAN": 0.57, "PBEsol": 0.62, "RPBE": 0.57}, "at_this_coverage": {"r²SCAN": {"J_m2": 0.09, "percent_of_the_clean_work": 1.8}}, "agreement": "The methods agree on the sign. In r²SCAN, PBEsol and RPBE it raises the work of separation of the boundary. They span 0.05 eV, or 8% of the largest."}, "with_the_guest_left_where_that_cut_finds_it": {"form": "added, in the outermost plane of a face", "r²SCAN": {"guest_to_neighbours_A": {"W": [2.16, 2.29, 2.29, 2.32]}, "largest_move_of_the_host_A": 0.13, "guest_Bader_charge_e": -0.85, "change_in_work_function_eV": 0.09, "segregation_energy_eV": -2.66}, "change_in_work_of_separation_eV_per_guest": {"r²SCAN": 0.65, "PBEsol": 0.7, "RPBE": 0.65}, "at_this_coverage": {"r²SCAN": {"J_m2": 0.1, "percent_of_the_clean_work": 2.0}}, "agreement": "The methods agree on the sign. In r²SCAN, PBEsol and RPBE it raises the work of this parting, which isn't the easiest. They span 0.05 eV, or 7% of the largest."}}, "structure": {"about": "The lowest form at the boundary, relaxed in r²SCAN, in Å, from the guest outwards. The boundary is normal to z.", "cell": [[10.978, 0.0, 0.0], [-4.574, 9.329, 0.0], [0.0, 0.0, 25.476]], "atoms": "B 0.00 0.00 0.00; W -1.32 -0.47 -1.70; W 0.04 1.84 1.27; W 1.17 -0.68 1.83; W 1.52 -0.49 -1.71; W 0.28 -2.33 0.00; W -1.61 -0.65 1.71; W 0.69 2.03 -1.20; W -2.04 2.14 -1.22; W -2.49 -2.43 0.00; W -2.75 1.78 1.19; W 2.79 1.76 1.20; W -0.33 1.31 -3.61; W 3.04 -2.40 0.01; W -0.78 1.07 3.65; W -0.46 -3.06 -2.35; W -0.74 -3.24 2.35; W 3.45 2.15 -1.22; W 1.98 1.09 3.65; W 3.86 -0.69 1.77; W -4.03 -0.42 -1.60; W 0.55 -1.19 -4.16; W -0.77 4.33 0.29; W 0.15 -1.45 4.23; W 2.00 -3.26 2.35; W 2.29 -3.06 -2.36; W 2.42 1.32 -3.60; W 4.22 -0.42 -1.60; W -4.37 -0.69 1.75; W 1.97 4.33 0.30; W 1.05 3.63 2.94; W -2.21 -1.19 -4.17; W -3.07 1.32 -3.61; W -1.71 3.62 2.93; W -1.21 3.84 -2.95; W -3.21 -3.05 -2.36; W 1.51 3.85 -2.94; W -2.59 -1.44 4.22; W -3.52 1.07 3.62; W -3.47 -3.24 2.37; W 2.91 -1.45 4.24; W -4.77 2.17 -1.22; W 3.31 -1.18 -4.15; W -3.52 4.35 0.29; W -5.48 1.74 1.17; W 4.72 1.08 3.63; W 0.13 2.87 5.45; W 1.07 0.33 6.11; W -1.27 -3.69 -4.83; W -1.25 0.62 -6.06; W 4.75 -3.25 2.37; W 1.48 -3.69 -4.82; W 5.77 -2.41 0.01; W 1.50 0.62 -6.05; W -3.96 3.86 -2.97; W 0.57 3.13 -5.44; W 5.02 -3.05 -2.35; W 1.07 -3.95 4.83; W -1.68 0.33 6.10; W -4.45 3.61 2.91; W -1.67 -3.95 4.83; W -2.17 3.13 -5.44; W -2.61 2.87 5.44; W 2.88 2.87 5.44; W -0.35 -1.88 -6.66; W -5.81 1.32 -3.59; W -0.79 -2.17 6.70; W 3.31 3.13 -5.44; W 5.64 -1.45 4.23; W 3.81 0.33 6.11; W -4.00 0.62 -6.05; W 1.96 -2.17 6.70; W 2.39 -1.88 -6.65; W 3.81 -3.95 4.83; W 4.22 -3.69 -4.82; W 6.03 -1.17 -4.14; W 4.24 0.62 -6.05; W -4.42 0.33 6.10; W -3.10 -1.88 -6.65; W -6.25 4.34 0.30; W -3.53 -2.17 6.70; W -4.92 3.13 -5.44; W -5.35 2.87 5.43; W -0.78 2.12 7.92; W -0.35 2.43 -7.91; W -6.72 3.86 -2.96; W 1.97 2.12 7.92; W 4.71 -2.17 6.70; W 0.57 -0.08 -8.52; W -7.19 3.60 2.91; W 0.58 -4.40 -7.31; W 5.14 -1.88 -6.65; W 2.39 2.43 -7.91; W 0.15 -0.41 8.62; W 1.05 4.64 7.31; W -2.18 -0.08 -8.52; W -2.17 -4.40 -7.31; W -1.70 4.64 7.31; W -3.10 2.43 -7.92; W -3.52 2.12 7.91; W -2.59 -0.41 8.62; W 6.56 -3.95 4.83; W 2.90 -0.41 8.62; W 3.31 -0.08 -8.52; W 3.32 -4.40 -7.31; W 6.96 -3.70 -4.82; W -1.25 -2.60 -9.13; W 1.50 -2.60 -9.13; W 1.02 -2.89 9.16; W -4.44 4.64 7.31; W -1.72 -2.89 9.16; W -4.92 -0.08 -8.52; W -5.85 2.43 -7.92; W -3.99 -2.60 -9.13; W 5.64 -0.41 8.62; W -6.26 2.12 7.92; W 3.76 -2.89 9.16; W 4.24 -2.60 -9.13; W 6.07 -4.40 -7.31; W 0.08 3.87 9.77; W 1.17 1.44 10.38; W -1.58 1.44 10.38; W -1.28 1.74 -10.37; W 1.46 1.74 -10.37; W 0.59 4.22 -9.84; W -2.66 3.87 9.77; W 2.83 3.87 9.77; W -2.15 4.22 -9.84; W -0.38 -0.81 -10.98; W 3.91 1.44 10.38; W 3.34 4.22 -9.84; W -7.18 4.64 7.31; W -4.03 1.74 -10.37; W 2.37 -0.81 -10.98; W -0.78 -1.17 11.19; W 4.21 1.74 -10.37; W -4.32 1.44 10.38; W 1.97 -1.17 11.19; W -3.12 -0.81 -10.98; W 6.51 -2.89 9.16; W -4.90 4.22 -9.84; W -3.52 -1.17 11.19; W -5.40 3.87 9.77; W 0.71 -3.22 -11.59; W -0.01 -3.76 11.51; W 5.11 -0.81 -10.98; W 4.71 -1.17 11.19; W -2.04 -3.22 -11.59; W 2.73 -3.76 11.51; W -2.76 -3.76 11.51; W 3.45 -3.22 -11.59; W 0.44 0.90 -12.72; W -0.32 3.49 -12.40; W -2.30 0.90 -12.72; W 2.42 3.49 -12.40; W 3.19 0.90 -12.72; W -3.07 3.49 -12.40; W 5.48 -3.76 11.51; W 6.20 -3.22 -11.59; W -5.04 0.90 -12.72; W -5.81 3.49 -12.40"}, "run_times": ["relaxations with the learned potential PET-MAD, which propose the guest's sites, 4 runs (128 to 160 atoms): 77 to 181 s each on 16 vCPUs (AMD EPYC, Intel Xeon).", "r²SCAN relaxation, 19 runs (128 to 161 atoms): 105 to 1,641 s each on 8 vCPUs (AMD EPYC, AMD EPYC 9755, Intel Xeon).", "r²SCAN single point, with a search for lower electronic states, in the DFT code, 3 runs (128 to 129 atoms): 31 to 38 s each on one H200.", "PBEsol stresses of the perfect crystal, for its lattice, in the DFT code (1 atoms): 4 s on 16 vCPUs (AMD EPYC).", "PBEsol single point, with a search for lower electronic states, in the DFT code, 2 runs (128 to 129 atoms): 14 to 17 s each on one H200.", "RPBE stresses of the perfect crystal, for its lattice, in the DFT code (1 atoms): 5 s on 16 vCPUs (AMD EPYC).", "RPBE single point, with a search for lower electronic states, in the DFT code, 2 runs (128 to 129 atoms): 12 to 17 s each on one H200.", "r²SCAN single point, with a search for lower electronic states, in the DFT code, 7 runs (160 to 161 atoms): 744 to 2,008 s each on 16 vCPUs (AMD EPYC, Intel Xeon).", "PBEsol single point, with a search for lower electronic states, in the DFT code, 2 runs (160 to 161 atoms): 437 to 497 s each on 16 vCPUs (AMD EPYC, Intel Xeon).", "RPBE single point, with a search for lower electronic states, in the DFT code, 2 runs (160 to 161 atoms): 472 to 506 s each on 16 vCPUs (AMD EPYC).", "r²SCAN single point, with a search for lower electronic states, in the DFT code, 2 runs (160 to 161 atoms): 73 to 81 s each on one H100.", "PBEsol single point, with a search for lower electronic states, in the DFT code, 3 runs (160 to 161 atoms): 33 to 41 s each on one H100.", "RPBE single point, with a search for lower electronic states, in the DFT code, 3 runs (160 to 161 atoms): 31 to 42 s each on one H100."]}